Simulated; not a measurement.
{"title": "Ordered monolayers of R–SH (R = dodecyl) on bare GaN(10-10)", "method": "Plane-wave PAW DFT in VASP 6.6.1, at 0 K with no vibrations. rev-vdW-DF2 relaxed the structures, and r²SCAN+rVV10, optB88-vdW and BEEF-vdW are single points on those. The three vdW-DFs use VASP's recommended PAW datasets at 500 eV, and r²SCAN+rVV10 harder ones at 600 eV. The single points have real-space projectors, a dipole correction and on a metal a finer mesh of k-points than the relaxations. Smearing is Gaussian, of 0.15 eV on a metal and otherwise 0.03, and energies are extrapolated to none. At each density, rigid molecules with extended chains were packed from random starts, the learned potential PET-MAD-S with D3 relaxed and varied the best of those, and DFT relaxed the lowest few. The free molecule is the lowest of up to four conformers, with its chain extended. A second search on the potential began from the lowest arrangements of the heads and their protons that it had found with ethyl tails.", "known_errors": "This kind of calculation missed our marks against measured monolayers, each of which was compared at its measured density, or else at the one with the lowest energy per molecule. For 33 layers the change of work function was off by 0.5 to 0.6 eV (69 to 87%, by the functional), mostly too negative, which is about as poor as guessing one value. Only 8 of those were measured from a clean face, and there rev-vdW-DF2 was off by 0.4 eV (56%). The tilts of 22 were off by 23° (109%), mostly too large. The thicknesses of 13 were off by 18%, and the densities of 18 by 19%, both mostly too small. The energies are unchecked. A second, harder search of 55 random layers found a packing over 0.1 eV lower for 3 of them, by up to 0.3 eV (16%). It moved their changes of work function, which depend strongly on the packing, by about 0.14 eV (12%) on average, and by up to 1.6 eV. Finer k-points moved 16 layers' energies by at most 0.02 eV (0.3% on average). The layer is a perfect crystal with at most three molecules in its cell, on a flat face. So small a cell can space the heads unevenly, which overstates a layer's crowding. A real layer has disordered chains, domains and pinholes, and may rebuild the face, as thiolates do on Cu, Ag and Au by binding adatoms. The search started from the stated form of the head, with acidic protons free to move, so another form may be lower. No barrier to forming the layer, or to its falling apart, was calculated. The energies leave out the entropy that a gas loses on binding, and any solvent, so they don't by themselves say which density forms. ", "face": {"name": "bare GaN(10-10)", "made": "The slab was cut from the bulk crystal, with 4 bilayers and a bare, relaxed back. The lowest 2 are held. It keeps the lattice constants of r²SCAN+rVV10, and was relaxed again in each layer's own cell."}, "molecule": {"formula": "C₁₂H₂₆S", "smiles": "SCCCCCCCCCCCC", "R": "dodecyl"}, "equation": "R–SH → RS* + H*", "notation": "* marks what is on the face, and a negative energy is downhill from the clean face and the gas. The H* is on one of the face's anions. A tilt is from the face's normal, and the thickness runs from the clean face's highest atom to each molecule's highest, both other than H, and is averaged over the cell's molecules. The change of work function is that of the vacuum level over the face, against that under the slab. It leaves out band bending.", "layers": [{"molecules_per_nm²": 4.06, "area_per_molecule_Å²": 24.7, "molecules_in_the_cell": 2, "k_points": "2×3", "energy_of_the_equation_per_molecule_eV": {"rev-vdW-DF2": -3.66, "r²SCAN+rVV10": -3.88, "optB88-vdW": -4.14, "BEEF-vdW": -3.19}, "energy_per_area_in_rev-vdW-DF2_eV_per_nm²": -14.8, "change_of_work_function_eV": {"rev-vdW-DF2": -0.87, "r²SCAN+rVV10": -0.81, "optB88-vdW": -0.86, "BEEF-vdW": -0.75}, "tilt_of_each_tail_degrees": [45, 46], "thickness_Å": 12.8, "gauche_bonds_within_the_cell's_tails": 0, "each_molecule's_bonds_to_the_face_Å": ["S–Ga 2.39, S–Ga 2.62", "S–Ga 2.26"], "packings_relaxed_with_the_potential": 461, "DFT's_other_packings_above_it_eV_per_molecule": [0.01, 0.1]}, {"molecules_per_nm²": 3.04, "area_per_molecule_Å²": 32.9, "molecules_in_the_cell": 1, "k_points": "3×3", "energy_of_the_equation_per_molecule_eV": {"rev-vdW-DF2": -3.63, "r²SCAN+rVV10": -3.85, "optB88-vdW": -4.1, "BEEF-vdW": -3.2}, "energy_per_area_in_rev-vdW-DF2_eV_per_nm²": -11.0, "change_of_work_function_eV": {"rev-vdW-DF2": -0.14, "r²SCAN+rVV10": -0.06, "optB88-vdW": -0.12, "BEEF-vdW": -0.03}, "tilt_of_each_tail_degrees": [58], "thickness_Å": 10.0, "gauche_bonds_within_the_cell's_tails": 0, "each_molecule's_bonds_to_the_face_Å": ["S–Ga 2.25"], "packings_relaxed_with_the_potential": 230, "DFT's_other_packings_above_it_eV_per_molecule": [0.08, 0.09]}, {"molecules_per_nm²": 2.43, "area_per_molecule_Å²": 41.1, "molecules_in_the_cell": 2, "k_points": "2×2", "energy_of_the_equation_per_molecule_eV": {"rev-vdW-DF2": -3.57, "r²SCAN+rVV10": -3.78, "optB88-vdW": -4.02, "BEEF-vdW": -3.24}, "energy_per_area_in_rev-vdW-DF2_eV_per_nm²": -8.7, "change_of_work_function_eV": {"rev-vdW-DF2": -0.36, "r²SCAN+rVV10": -0.3, "optB88-vdW": -0.36, "BEEF-vdW": -0.27}, "tilt_of_each_tail_degrees": [63, 64], "thickness_Å": 8.9, "gauche_bonds_within_the_cell's_tails": 0, "each_molecule's_bonds_to_the_face_Å": ["S–Ga 2.27", "S–Ga 2.31"], "packings_relaxed_with_the_potential": 459, "DFT's_other_packings_above_it_eV_per_molecule": [0.01, 0.11]}], "between_the_densities": {"molecules_per_nm²_with_the_lowest_energy_per_molecule": {"rev-vdW-DF2": 4.06, "r²SCAN+rVV10": 4.06, "optB88-vdW": 4.06, "BEEF-vdW": 2.43}, "one_density_is_within_0.05_eV_of_the_lowest_in_every_method": true, "energy_of_each_added_molecule_eV": {"from 2.43 to 3.04 per nm²": {"rev-vdW-DF2": -3.9, "r²SCAN+rVV10": -4.2, "optB88-vdW": -4.4, "BEEF-vdW": -3.0}, "from 3.04 to 4.06 per nm²": {"rev-vdW-DF2": -3.7, "r²SCAN+rVV10": -4.0, "optB88-vdW": -4.3, "BEEF-vdW": -3.2}}, "note": "An added molecule's energy is a small difference between two layers, which magnifies their errors several times."}, "structure_of_one_layer": {"molecules_per_nm²": 4.06, "cell_Å": [[8.376, 4.547, 0.0], [-2.469, 4.547, 0.0], [0.0, 0.0, 48.0]], "atoms_Å": ["Ga 4.11 2.42 1.25 held", "N 3.26 3.99 1.00 held", "Ga 4.36 5.29 1.80 held", "N 3.43 7.00 1.88 held", "Ga 5.57 3.05 3.78 held", "N 4.65 4.75 3.73 held", "Ga 5.75 6.06 4.62 held", "N 4.81 7.78 4.65 held", "Ga 4.52 8.35 6.52", "N 6.04 5.51 6.53", "Ga -1.23 2.28 7.47", "N -2.18 3.99 7.46", "Ga -2.40 4.58 9.35", "N -0.91 1.73 9.37", "Ga 0.21 3.14 10.14", "N -0.74 4.75 10.22", "Ga 6.90 3.93 1.25 held", "N 6.05 5.51 1.00 held", "Ga -1.23 2.26 1.80 held", "N -2.16 3.97 1.88 held", "Ga -0.01 0.02 3.78 held", "N -0.94 1.72 3.73 held", "Ga 0.16 3.03 4.62 held", "N -0.77 4.75 4.65 held", "Ga -1.08 5.30 6.51", "N 0.44 2.46 6.48", "Ga 1.56 3.79 7.35", "N 0.64 5.51 7.40", "Ga 0.27 6.02 9.26", "N 1.88 3.21 9.14", "Ga 2.87 4.51 10.20", "N 2.02 6.26 10.16", "Ga 1.32 0.90 1.25 held", "N 0.46 2.48 1.00 held", "Ga 1.56 3.78 1.80 held", "N 0.64 5.49 1.88 held", "Ga 2.78 1.54 3.78 held", "N 1.86 3.24 3.73 held", "Ga 2.95 4.55 4.62 held", "N 2.02 6.26 4.65 held", "Ga 1.72 6.83 6.50", "N 3.28 4.01 6.48", "Ga 4.34 5.30 7.45", "N 3.41 7.03 7.45", "Ga 3.11 7.60 9.28", "N 4.62 4.74 9.35", "Ga 5.75 6.05 10.29", "N 4.83 7.77 10.18", "S 1.95 3.38 12.09", "C 1.17 4.60 13.22", "C 2.09 5.60 13.91", "C 1.31 6.31 15.03", "C 2.05 7.45 15.71", "C 1.21 8.09 16.82", "C 1.89 9.26 17.52", "C 1.01 9.89 18.61", "C 1.67 11.08 19.31", "C 0.80 11.69 20.41", "C 1.45 12.89 21.11", "C 0.60 13.49 22.22", "C 1.26 14.67 22.91", "H 0.68 3.97 13.98", "H 0.36 5.11 12.66", "H 2.46 6.35 13.18", "H 2.98 5.10 14.31", "H 0.36 6.69 14.61", "H 1.02 5.55 15.79", "H 3.01 7.08 16.14", "H 2.33 8.21 14.96", "H 0.25 8.43 16.38", "H 0.94 7.32 17.57", "H 2.15 10.04 16.77", "H 2.84 8.93 17.96", "H 0.75 9.12 19.36", "H 0.05 10.22 18.17", "H 2.64 10.76 19.75", "H 1.93 11.85 18.56", "H 0.56 10.92 21.16", "H -0.17 12.00 19.97", "H 1.68 13.67 20.36", "H 2.43 12.58 21.52", "H 0.37 12.70 22.97", "H -0.38 13.79 21.80", "H 1.49 15.47 22.19", "H 2.21 14.38 23.38", "H 0.62 15.10 23.70", "S -2.53 0.83 12.45", "C -1.78 2.33 13.23", "C -2.68 2.94 14.30", "C -2.04 4.16 14.96", "C -2.91 4.81 16.03", "C -2.25 6.02 16.69", "C -3.10 6.66 17.78", "C -2.42 7.86 18.45", "C -3.27 8.50 19.54", "C -2.59 9.69 20.22", "C -3.43 10.33 21.32", "C -2.73 11.50 22.01", "C -3.55 12.14 23.12", "H -1.58 3.09 12.46", "H -0.81 2.03 13.65", "H -2.91 2.17 15.07", "H -3.65 3.22 13.85", "H -1.07 3.88 15.40", "H -1.81 4.91 14.17", "H -3.89 5.11 15.59", "H -3.15 4.06 16.81", "H -1.27 5.71 17.11", "H -2.01 6.77 15.91", "H -3.34 5.90 18.55", "H -4.07 6.97 17.36", "H -2.18 8.62 17.68", "H -1.45 7.55 18.87", "H -4.24 8.82 19.12", "H -3.52 7.74 20.31", "H -2.35 10.46 19.45", "H -1.62 9.37 20.63", "H -3.68 9.56 22.08", "H -4.40 10.67 20.91", "H -2.47 12.26 21.25", "H -1.76 11.15 22.42", "H -3.77 11.41 23.92", "H -4.52 12.51 22.74", "H -3.03 12.99 23.58", "H 4.65 8.11 11.14", "H 1.82 6.54 11.14"]}, "run_times": ["rev-vdW-DF2 relaxation of a molecule in VASP, with the learned potential PET-MAD-S choosing the steps, 2 runs (39 atoms): 254 to 431 s each on 32 vCPUs (AMD EPYC).", "single points of a molecule in VASP, in rev-vdW-DF2, optB88-vdW, BEEF-vdW (39 atoms): 370 s on 32 vCPUs (AMD EPYC).", "single points of a molecule in VASP, in r²SCAN+rVV10 (39 atoms): 375 s on 32 vCPUs (AMD EPYC).", "search over packings with the learned potential PET-MAD-S and D3, 12 runs (66 to 158 atoms): 314 to 1,776 s each on 32 vCPUs (AMD EPYC, Intel Xeon).", "rev-vdW-DF2 relaxation in VASP, with the learned potential PET-MAD-S choosing the steps, 11 runs (71 to 158 atoms): 310 to 2,980 s each on 32 vCPUs (AMD EPYC, Intel Xeon).", "rev-vdW-DF2 relaxation in VASP, with the learned potential PET-MAD-S choosing the steps, 6 runs (32 to 48 atoms): 432 to 823 s each on 16 vCPUs (AMD EPYC).", "single points in VASP, in rev-vdW-DF2, optB88-vdW, BEEF-vdW, 4 runs (71 to 158 atoms): 625 to 7,850 s each on 32 vCPUs (AMD EPYC).", "single points in VASP, in r²SCAN+rVV10, 6 runs (32 to 158 atoms): 1,332 to 7,572 s each on 32 vCPUs (AMD EPYC).", "single points in VASP, in rev-vdW-DF2, with spin, 3 runs (71 to 158 atoms): 488 to 1,569 s each on 32 vCPUs (AMD EPYC).", "single points in VASP, in rev-vdW-DF2, optB88-vdW, BEEF-vdW, 2 runs (32 to 48 atoms): 788 to 1,422 s each on 16 vCPUs (Intel Xeon).", "search over packings with the learned potential PET-MAD-S and D3, 6 runs (41 to 71 atoms): 248 to 402 s each on 16 vCPUs (AMD EPYC)."]}